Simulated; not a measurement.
{"property": "segregation of a dopant, solute or vacancy to a planar fault", "host": "InP", "host_structure": "zinc-blende", "fault": "antiphase boundary on (1 1 0)", "guest": "Fe on a site of In, neutral", "series": ["Guests on sites of In at the antiphase boundary on (1 1 0) in zinc-blende InP"], "definition": "A segregation energy is that of the cell with the guest at a site, less that with it at the reference, 7.3 Å from the fault's middle. A negative one means that the fault binds the guest. The two elements change places across the boundary, so that as built like atoms bond, as many of each. As the clean fault relaxed, its two sides moved 0.7 Å sideways from the ideal structure's. The record is for this charge alone, which needn't be the stable one.", "method": "r²SCAN, with plane waves and PAW, in a fixed periodic cell of 192 sites, in which the faults lie 17 Å apart and the guest 11.8 Å from its images. The learned potential PET-MAD, which knows no charge, relaxed 16 starts, with the guest or its neighbours pushed off each site. r²SCAN relaxed every atom, from each ideal site, shaken and without symmetry. The plane waves faded out smoothly about a cutoff of 510 eV, with Gaussian smearing of 0.01 eV, and energies are taken to zero width. The k-mesh was 2×2×1, shifted off Γ. The DFT code's search for lower electronic states ran on each final structure, and included magnetic ones. HSE06 and PBEsol repeated the main sites as single points on r²SCAN's structures, at 390 and 390 eV. The structures were scaled by 0.995 for PBEsol, which brings the pure host to that functional's own volume. There is no spin–orbit coupling, and no vibration or temperature. Neighbours are listed out to 3.12 Å, or to 1.22 times the nearest one's distance if that is more.", "known_errors": "No segregation energy has been checked against a measurement. Wider or longer cells moved ten guests' energies by 0.003 eV (3%) on average, and at most by 0.019. A search with about three times the starts, and harder shakes, changed one of 32 cases drawn at random by over 0.01 eV: an interstitial H, by 0.08. None of those guests had a lone pair.", "doubts": ["Some of these results are doubtful; see the notes after them."], "segregation_energy_on_the_site_nearest_the_fault's_middle_eV": {"r2SCAN": 0.004, "HSE06": -0.112, "PBEsol": -0.146}, "agreement": "A method is within 0.01 of zero, so the sign is unsure. They span 0.15, or 172% of their mean size.", "lowest_site_near_the_fault": {"height_ang": -3.08, "segregation_energy_eV": {"r2SCAN": -0.039, "HSE06": -0.019, "PBEsol": -0.058}}, "sites": [{"height_ang": -1.02, "segregation_energy_eV": {"r2SCAN": 0.004, "HSE06": -0.112, "PBEsol": -0.146}, "r2SCAN": {"without_the_guest": {"neighbours_ang": "1 P at 2.552, 2 P at 2.594, 1 In at 2.752", "bader_charge_e": 0.67}, "neighbours_ang": "1 P at 2.307, 2 P at 2.332, 1 In at 2.756", "move_off_the_site_ang": 0.27, "bader_charge_e": 0.62, "moment_muB": 3.01, "gap_on_a_mesh_that_misses_the_band_edges_eV": 0.56}}, {"height_ang": -3.08, "segregation_energy_eV": {"r2SCAN": -0.039, "HSE06": -0.019, "PBEsol": -0.058}, "r2SCAN": {"without_the_guest": {"neighbours_ang": "2 P at 2.554, 1 P at 2.573, 1 P at 2.616", "bader_charge_e": 0.97}, "neighbours_ang": "2 P at 2.369, 1 P at 2.384, 1 P at 2.449", "move_off_the_site_ang": 0.01, "bader_charge_e": 0.95, "moment_muB": 3.63, "gap_on_a_mesh_that_misses_the_band_edges_eV": 0.52}}, {"height_ang": -5.27, "segregation_energy_eV": {"r2SCAN": -0.069}, "r2SCAN": {"without_the_guest": {"neighbours_ang": "1 P at 2.545, 1 P at 2.551, 2 P at 2.558", "bader_charge_e": 0.97}, "neighbours_ang": "1 P at 2.357, 3 P at 2.377", "move_off_the_site_ang": 0.03, "bader_charge_e": 0.95, "moment_muB": 3.64, "gap_on_a_mesh_that_misses_the_band_edges_eV": 0.61}}, {"height_ang": -7.27, "role": "the reference", "stands_at_eV": 0.0, "r2SCAN": {"without_the_guest": {"neighbours_ang": "3 P at 2.559, 1 P at 2.564", "bader_charge_e": 0.97}, "neighbours_ang": "3 P at 2.376, 1 P at 2.384", "move_off_the_site_ang": 0.02, "bader_charge_e": 0.96, "moment_muB": 3.66, "gap_on_a_mesh_that_misses_the_band_edges_eV": 0.58}}], "relaxation_volume_at_the_reference_from_the_cell's_pressure_r2SCAN_ang3": -13.3, "clean_fault_r2SCAN": {"energy_mJ_per_m2": 469, "expansion_along_the_normal_ang": 0.007, "volume_for_each_site_ang3": 25.77}, "perfect_crystal_r2SCAN": {"space_group": "F-43m (216)", "unstrained_cell_to_which_the_indices_refer": {"a_ang": 5.907, "b_ang": 5.907, "c_ang": 5.907, "alpha": 90.0, "beta": 90.0, "gamma": 90.0}, "bulk_modulus_at_fixed_shape_and_sites_GPa": 68, "unstrained_gap_eV": 1.03}, "structures_r2SCAN": {"about": "The atoms are those nearest the guest, in Å from it, with z along the fault's normal.", "cell_ang": [[0.0, 11.814, 0.0], [-12.53, 0.0, 0.0], [0.0, 0.0, 33.429]], "at_a_height_of_-1.02_ang": ["Fe 0.000 0.000 0.000", "P 0.000 -1.510 -1.744", "P 1.972 1.219 0.250", "P -1.972 1.219 0.250", "In 0.000 -1.921 1.976", "P 2.089 2.310 2.179", "P -2.089 2.310 2.179", "In 0.000 -0.090 -3.933", "In 2.075 2.844 -1.824", "In -2.076 2.844 -1.823", "In -2.081 -2.993 -1.871", "In 2.081 -2.993 -1.871", "In 4.160 -0.192 0.169", "In -4.160 -0.192 0.169", "P 0.000 -0.699 4.251", "In 0.000 3.844 2.209", "P -2.062 -3.532 2.120", "P 2.063 -3.531 2.120", "P 2.085 1.391 -3.948", "P -2.085 1.391 -3.948"], "at_the_reference": ["Fe 0.000 0.000 0.000", "P 0.000 -1.385 -1.927", "P -1.950 1.359 -0.056", "P 1.949 1.359 -0.056", "P 0.000 -1.368 1.953", "In -2.058 -2.911 1.991", "In 2.058 -2.911 1.991", "In -2.066 2.910 1.989", "In 2.066 2.910 1.990", "In 0.000 -0.008 -4.094", "In 4.144 0.003 0.019", "In -4.145 0.003 0.019", "In -2.069 2.912 -2.110", "In 2.069 2.912 -2.110", "In 0.000 0.002 4.150", "In 2.061 -2.921 -2.120", "In -2.061 -2.921 -2.120"]}, "notes_on_the_results": {"doubts": ["In r²SCAN the DFT code warned of changed_orbitals.", "The two farthest sites differ by 0.069 eV, or 177% of the largest energy near the fault, so the reference is that uncertain.", "The cell's moment differs by over 1.5 μB between sites, so their energies are of unlike magnetic states."]}, "run_times": ["r²SCAN relaxation of the perfect crystal, in the DFT code (2 atoms): 7 s on 8 vCPUs (AMD EPYC).", "a search of a boundary's structures on the learned potential PET-MAD (32 atoms): 33 s on 16 vCPUs (Intel Xeon).", "r²SCAN relaxation of a fault, with single points of it and of the perfect crystal, in the DFT code (32 atoms): 157 s on 16 vCPUs (AMD EPYC).", "a search of a guest's sites and forms on the learned potential PET-MAD (192 atoms): 96 s on 16 vCPUs (AMD EPYC).", "r²SCAN runs of the wide cell without a guest, in the DFT code, 2 runs (192 atoms): 23 to 101 s each on 16 vCPUs (AMD EPYC).", "r²SCAN relaxation and single point of a guest at one site, in the DFT code, 4 runs (192 atoms): 1,086 to 4,647 s each on 16 vCPUs (AMD EPYC, Intel Xeon).", "HSE06 single points on r²SCAN's structures, in the DFT code (192 atoms): 296 s on one H100.", "PBEsol search for the perfect crystal's volume, in the DFT code (2 atoms): 4 s on 8 vCPUs (AMD EPYC).", "PBEsol single points on r²SCAN's structures, in the DFT code, 3 runs (192 atoms): 497 to 1,421 s each on 16 vCPUs (Intel Xeon 6975P-C, Intel Xeon Platinum 8259CL)."]}